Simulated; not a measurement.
{"subject": "Diffusion of Zn along the (11-24)[1-100] symmetric tilt boundary of Ru (hcp)", "series": ["Solutes and the host's own atoms diffusing along the (11-24)[1-100] symmetric tilt boundary of Ru (hcp), in which the moving element changes", "Diffusion of Zn along grain boundaries of Ru (hcp), in which the boundary changes", "Diffusion of Zn along the (11-24)[1-100] symmetric tilt boundary of metals, in which the host changes"], "method": "Plane-wave PAW r²SCAN, at a cutoff of 450 eV, with no spin–orbit coupling, zero-point energy, tunnelling or entropy. The periodic cell has 120 sites and one defect, 8.3 Å from its images. Its size is fixed, as are the atoms at its second boundary, 12.9 Å away. The perfect crystal's cell has 96 sites, and meshes that are about as dense. A learned potential proposed the defect's forms and the hops between them, some of several atoms at once, within about 4.5 Å of the boundary. An optimiser of ours then relaxed on r²SCAN's forces the forms that might be lowest, and the forms and saddles of the lowest routes, aiming at 0.03 eV/Å, on 6 k-points and with a Gaussian smearing of 0.25 eV. Those runs had no spin. It passed by those of the host's hops that the potential, corrected by the case's DFT results, put about 0.3 eV or more under their route's top. Hops in which atoms pass from site to site in a ring round the cell were left out. Each relaxed hop was traced from end to end, in steps that move no atom by more than about 1 Å, so a short one may have no points but its ends and its top. No frequencies were calculated. Each energy is a single point on 34 k-points, with a search for lower electronic states, extrapolated from a smearing of 0.15 eV. There the program solves a few k-points and interpolates to the rest, and the search's trials take a coarser mesh. The other methods are such single points on r²SCAN's deciding structures, on 34 k-points, scaled to their own volume of Ru: PBEsol (360 eV, lengths × 0.9954) and RPBE (360 eV, lengths × 1.0116). Lengths, charges and moments are r²SCAN's. A route is a chain of hops that carries Zn on without end, at least partly along the named direction, and its migration barrier is its highest point over that defect's lowest form. A guest and its vacancy or extra atom travel together, within about half the cell's width, so routes on which they part are left out. Each activation energy counts from the lowest state in its own cell, so where the boundary binds the mover it can have a higher one than the crystal and still carry more. An activation energy adds the cost of forming that defect from the lowest state of Zn in the same cell, with the host's atoms taken from or given to the perfect crystal.", "known_errors": "In random cases without a gap, a second search, twice as hard and on another potential, changed the easiest direction's value by 0.03 eV on average (2% of the mean value), and by over 0.1 eV in 4 of 32, and the other direction's by 0.02 eV on average (1% of the mean value), and by over 0.1 eV in 3 of 32. In tests, mostly of metals' grain boundaries, a new search in a cell of about twice the area changed the easiest direction's value by 0.15 eV on average (8% of the mean value), and by over 0.1 eV in 7 of 12, and the other direction's by 0.13 eV on average (6% of the mean value), and by over 0.1 eV in 3 of 11. One ordered boundary or interface at 0 K isn't a real one, which is more disordered and has many routes.", "lab_check": "This sort missed its lab check, of activation energies in metals. Differences between guests in one metal were off by 0.41 eV, or 148% of their measured size. Differences between metals' self-diffusion were off by 0.50 eV, or 54% of their measured size. Most guests' measurements are of the triple product, which includes segregation, and were compared with the route's top over the guest in the perfect crystal. The median of three of our higher-energy boundaries stood for a polycrystal. Each was taken in its easiest direction, though a real polycrystal needs the harder ones too.", "clean_boundary": {"method": "r²SCAN", "crystal": "hcp", "disorientation_deg": 76.47, "energy_J_m2": 1.985, "excess_volume_A": 0.33, "work_of_separation_J_m2": 5.03, "roomiest_hole_radius_A": 2.19, "roomiest_hole_radius_in_the_bulk_A": 1.89, "repeat_in_coincidence_cells": 1, "found_by": "A search of 1,062 trials on interatomic potentials, ranked by the learned PET-MAD, varied the grains' slide, the boundary's number of atoms and its repeat, at the crystal's composition. r²SCAN relaxed the lowest candidates, and this is the lowest of those that ended soundly, or the simplest that ties with it."}, "in_the_perfect_crystal": [{"defect": "Zn on a site", "searched": {"PET-MAD": {"starts": 5, "forms": 1}, "r²SCAN": {"forms": 1}}, "forms": [{"form": "A", "Zn": {"neighbours_A": {"Ru": [2.67, 2.67, 2.67, 2.67, 2.67, 2.67, 2.72, 2.72, 2.72, 2.72, 2.72, 2.73]}, "next_atom_beyond_those_A": 3.78, "Voronoi_volume_A3": 13.8, "from_the_nearest_Ru_site_A": 0.0, "Bader_charge_e": 0.32}, "over_the_lowest_form_eV": {"r²SCAN": 0.0}}], "lowest_form_over_the_lowest_state_of_Zn_here_eV": {"r²SCAN": 0.0, "PBEsol": 0.0, "RPBE": 0.0}}, {"defect": "Zn in place of Ru, with one Ru vacancy", "searched": {"PET-MAD": {"starts": 40, "forms": 10, "paths": 32}, "r²SCAN": {"forms": 8, "paths": 2, "further_tops_looked_at": 4}}, "forms": [{"form": "A", "Zn": {"neighbours_A": {"Ru": [2.63, 2.63, 2.67, 2.67, 2.69, 2.71, 2.71, 2.71, 2.71, 2.75, 2.75]}, "next_atom_beyond_those_A": 3.73, "Voronoi_volume_A3": 15.0, "from_the_nearest_Ru_site_A": 0.06, "Bader_charge_e": 0.3}, "emptiest_Ru_site_before_it_was_emptied": {"neighbours_A": {"Ru": [2.64, 2.64, 2.64, 2.64, 2.64, 2.64, 2.7, 2.7, 2.7, 2.7, 2.7, 2.7]}, "next_atom_beyond_those_A": 3.78, "Voronoi_volume_A3": 13.5}, "nearest_atom_to_that_site_now_A": 2.58, "Zn_to_that_A": 2.58, "over_the_lowest_form_eV": {"r²SCAN": 0.0}}, {"form": "B", "Zn": {"neighbours_A": {"Ru": [2.65, 2.65, 2.65, 2.65, 2.68, 2.68, 2.69, 2.71, 2.74, 2.75, 2.8]}, "next_atom_beyond_those_A": 3.72, "Voronoi_volume_A3": 15.0, "from_the_nearest_Ru_site_A": 0.05, "Bader_charge_e": 0.29}, "emptiest_Ru_site_before_it_was_emptied": {"neighbours_A": {"Ru": [2.64, 2.64, 2.64, 2.64, 2.64, 2.64, 2.7, 2.7, 2.7, 2.7, 2.7, 2.7]}, "next_atom_beyond_those_A": 3.78, "Voronoi_volume_A3": 13.5}, "nearest_atom_to_that_site_now_A": 2.61, "Zn_to_that_A": 2.65, "over_the_lowest_form_eV": {"r²SCAN": 0.06}}], "lowest_form_over_the_lowest_state_of_Zn_here_eV": {"r²SCAN": 2.55, "PBEsol": 2.76, "RPBE": 2.38}, "main_hops": [{"hop": 1, "between_forms": ["A", "A"], "atoms_that_move_A": [["Zn", 2.51]], "Zn_at_the_top": {"neighbours_A": {"Ru": [2.44, 2.44, 2.44, 2.44]}, "next_atom_beyond_those_A": 2.98, "Voronoi_volume_A3": 17.3, "Bader_charge_e": 0.37}, "top_over_its_two_ends_eV": {"r²SCAN": [0.93, 0.93]}, "top_over_the_lowest_form_eV": {"r²SCAN": 0.93}}, {"hop": 2, "between_forms": ["A", "B"], "atoms_that_move_A": [["Ru", 2.63]], "Ru_at_the_top": {"neighbours_A": {"Ru": [2.43, 2.43, 2.46], "Zn": [2.5]}, "next_atom_beyond_those_A": 2.95, "Voronoi_volume_A3": 17.3, "Bader_charge_e": 0.01}, "top_over_its_two_ends_eV": {"r²SCAN": [2.16, 2.1]}, "top_over_the_lowest_form_eV": {"r²SCAN": 2.16}}], "lowest_route_in_any_direction": {"hops_in_a_repeat": 6, "repeat_A": 4.26, "highest_hop": 2, "migration_barrier_eV": {"r²SCAN": 2.16, "PBEsol": 2.23, "RPBE": 2.02}}}, {"defect": "Zn as an interstitial, or on a site beside an interstitial Ru atom", "not_calculated": "The learned potential put this defect's forms, and any routes that it found, over 1 eV above another's."}], "at_the_boundary": [{"defect": "Zn on a site", "searched": {"PET-MAD": {"starts": 22, "forms": 6}, "r²SCAN": {"forms": 3}}, "forms": [{"form": "A", "Zn": {"height_A": 0.0, "neighbours_A": {"Ru": [2.74, 2.74, 2.77, 2.77, 2.79, 2.79, 2.8, 2.81, 2.81, 2.81, 2.82, 2.82]}, "next_atom_beyond_those_A": 3.74, "Voronoi_volume_A3": 15.9, "from_the_nearest_Ru_site_A": 0.02, "Bader_charge_e": 0.3}, "over_the_lowest_form_eV": {"r²SCAN": 0.0}}], "lowest_form_over_the_lowest_state_of_Zn_here_eV": {"r²SCAN": 0.0, "PBEsol": 0.0, "RPBE": 0.0}}, {"defect": "Zn in place of Ru, with one Ru vacancy", "searched": {"PET-MAD": {"starts": 194, "forms": 171, "paths": 613}, "r²SCAN": {"forms": 24, "paths": 17, "further_tops_looked_at": 23}}, "forms": [{"form": "A", "Zn": {"height_A": 0.64, "neighbours_A": {"Ru": [2.65, 2.66, 2.68, 2.77, 2.77, 2.79, 2.8, 2.89, 2.93]}, "next_atom_beyond_those_A": 3.44, "Voronoi_volume_A3": 18.1, "from_the_nearest_Ru_site_A": 0.52, "Bader_charge_e": 0.35}, "emptiest_Ru_site_before_it_was_emptied": {"height_A": 1.16, "neighbours_A": {"Ru": [2.32, 2.52, 2.55, 2.57, 2.61, 2.63, 2.64, 2.79, 2.8, 2.83]}, "next_atom_beyond_those_A": 3.63, "Voronoi_volume_A3": 14.0}, "nearest_atom_to_that_site_now_A": 1.8, "Zn_to_that_A": 1.8, "over_the_lowest_form_eV": {"r²SCAN": 0.0}}, {"form": "B", "Zn": {"height_A": 0.02, "neighbours_A": {"Ru": [2.69, 2.72, 2.73, 2.74, 2.74, 2.75, 2.76, 2.79, 2.79, 2.83, 2.84]}, "next_atom_beyond_those_A": 3.75, "Voronoi_volume_A3": 16.0, "from_the_nearest_Ru_site_A": 0.04, "Bader_charge_e": 0.25}, "emptiest_Ru_site_before_it_was_emptied": {"height_A": 1.16, "neighbours_A": {"Ru": [2.32, 2.52, 2.55, 2.57, 2.61, 2.63, 2.64, 2.79, 2.8, 2.83]}, "next_atom_beyond_those_A": 3.63, "Voronoi_volume_A3": 14.0}, "nearest_atom_to_that_site_now_A": 2.05, "Zn_to_that_A": 2.78, "over_the_lowest_form_eV": {"r²SCAN": 0.0}}, {"form": "C", "Zn": {"height_A": 1.55, "neighbours_A": {"Ru": [2.65, 2.66, 2.67, 2.7, 2.71, 2.72, 2.75, 2.89, 2.89, 2.96]}, "next_atom_beyond_those_A": 3.32, "Voronoi_volume_A3": 16.5, "from_the_nearest_Ru_site_A": 0.32, "Bader_charge_e": 0.35}, "emptiest_Ru_site_before_it_was_emptied": {"height_A": 1.16, "neighbours_A": {"Ru": [2.32, 2.52, 2.55, 2.57, 2.61, 2.63, 2.64, 2.79, 2.8, 2.83]}, "next_atom_beyond_those_A": 3.63, "Voronoi_volume_A3": 14.0}, "nearest_atom_to_that_site_now_A": 2.05, "Zn_to_that_A": 2.36, "over_the_lowest_form_eV": {"r²SCAN": 0.19}}, {"form": "D", "Zn": {"height_A": 1.22, "neighbours_A": {"Ru": [2.37, 2.48, 2.55, 2.58, 2.63, 2.66, 2.7, 2.78, 2.78, 2.83]}, "next_atom_beyond_those_A": 3.52, "Voronoi_volume_A3": 14.0, "from_the_nearest_Ru_site_A": 0.06, "Bader_charge_e": 0.24}, "emptiest_Ru_site_before_it_was_emptied": {"height_A": 1.16, "neighbours_A": {"Ru": [2.32, 2.52, 2.55, 2.57, 2.61, 2.63, 2.64, 2.79, 2.8, 2.83]}, "next_atom_beyond_those_A": 3.63, "Voronoi_volume_A3": 14.0}, "nearest_atom_to_that_site_now_A": 2.01, "Zn_to_that_A": 3.79, "over_the_lowest_form_eV": {"r²SCAN": 0.28}}, {"form": "E", "Zn": {"height_A": 1.21, "neighbours_A": {"Ru": [2.37, 2.49, 2.54, 2.58, 2.63, 2.64, 2.68, 2.77, 2.78, 2.83]}, "next_atom_beyond_those_A": 3.52, "Voronoi_volume_A3": 14.0, "from_the_nearest_Ru_site_A": 0.06, "Bader_charge_e": 0.24}, "emptiest_Ru_site_before_it_was_emptied": {"height_A": 1.16, "neighbours_A": {"Ru": [2.32, 2.52, 2.55, 2.57, 2.61, 2.63, 2.64, 2.79, 2.8, 2.83]}, "next_atom_beyond_those_A": 3.63, "Voronoi_volume_A3": 14.0}, "nearest_atom_to_that_site_now_A": 2.0, "Zn_to_that_A": 3.76, "over_the_lowest_form_eV": {"r²SCAN": 0.28}}, {"form": "F", "Zn": {"height_A": 1.63, "neighbours_A": {"Ru": [2.59, 2.66, 2.68, 2.69, 2.7, 2.75, 2.78, 2.85, 2.85, 2.88]}, "next_atom_beyond_those_A": 3.41, "Voronoi_volume_A3": 16.5, "from_the_nearest_Ru_site_A": 0.21, "Bader_charge_e": 0.33}, "emptiest_Ru_site_before_it_was_emptied": {"height_A": 1.16, "neighbours_A": {"Ru": [2.32, 2.52, 2.55, 2.57, 2.61, 2.63, 2.64, 2.79, 2.8, 2.83]}, "next_atom_beyond_those_A": 3.63, "Voronoi_volume_A3": 14.0}, "nearest_atom_to_that_site_now_A": 2.04, "Zn_to_that_A": 2.49, "over_the_lowest_form_eV": {"r²SCAN": 0.33}}, {"form": "G", "Zn": {"height_A": 1.72, "neighbours_A": {"Ru": [2.59, 2.65, 2.68, 2.7, 2.71, 2.73, 2.74, 2.74, 2.75, 2.75, 2.77]}, "next_atom_beyond_those_A": 3.52, "Voronoi_volume_A3": 15.0, "from_the_nearest_Ru_site_A": 0.09, "Bader_charge_e": 0.33}, "emptiest_Ru_site_before_it_was_emptied": {"height_A": 1.16, "neighbours_A": {"Ru": [2.32, 2.52, 2.55, 2.57, 2.61, 2.63, 2.64, 2.79, 2.8, 2.83]}, "next_atom_beyond_those_A": 3.63, "Voronoi_volume_A3": 14.0}, "nearest_atom_to_that_site_now_A": 2.03, "Zn_to_that_A": 4.6, "over_the_lowest_form_eV": {"r²SCAN": 0.42}}, {"form": "H", "Zn": {"height_A": 1.7, "neighbours_A": {"Ru": [2.59, 2.65, 2.7, 2.71, 2.72, 2.72, 2.73, 2.73, 2.78, 2.78, 2.81]}, "next_atom_beyond_those_A": 3.52, "Voronoi_volume_A3": 15.2, "from_the_nearest_Ru_site_A": 0.11, "Bader_charge_e": 0.32}, "emptiest_Ru_site_before_it_was_emptied": {"height_A": 1.78, "neighbours_A": {"Ru": [2.6, 2.61, 2.63, 2.64, 2.66, 2.68, 2.68, 2.69, 2.75, 2.76, 2.8]}, "next_atom_beyond_those_A": 3.56, "Voronoi_volume_A3": 14.6}, "nearest_atom_to_that_site_now_A": 2.48, "Zn_to_that_A": 3.73, "over_the_lowest_form_eV": {"r²SCAN": 1.41}}], "lowest_form_over_the_lowest_state_of_Zn_here_eV": {"r²SCAN": 1.48, "PBEsol": 1.48, "RPBE": 1.3}, "main_hops": [{"hop": 1, "between_forms": ["E", "F"], "atoms_that_move_A": [["Ru", 2.6], ["Zn", 2.48]], "Zn_at_the_top": {"height_A": 1.24, "neighbours_A": {"Ru": [2.4, 2.51, 2.52, 2.55, 2.7, 2.81, 2.81, 2.88, 2.99]}, "next_atom_beyond_those_A": 3.1, "Voronoi_volume_A3": 15.6, "Bader_charge_e": 0.26}, "top_over_its_two_ends_eV": {"r²SCAN": [0.99, 0.94]}, "top_over_the_lowest_form_eV": {"r²SCAN": 1.27}}, {"hop": 2, "between_forms": ["D", "C"], "atoms_that_move_A": [["Ru", 2.63], ["Zn", 2.34]], "Zn_at_the_top": {"height_A": 1.23, "neighbours_A": {"Ru": [2.39, 2.46, 2.52, 2.68, 2.69, 2.72, 2.83, 2.84, 2.9, 2.92]}, "next_atom_beyond_those_A": 3.42, "Voronoi_volume_A3": 15.1, "Bader_charge_e": 0.27}, "top_over_its_two_ends_eV": {"r²SCAN": [1.11, 1.19]}, "top_over_the_lowest_form_eV": {"r²SCAN": 1.38}}, {"hop": 3, "between_forms": ["G", "F"], "atoms_that_move_A": [["Ru", 2.61], ["Ru", 2.6]], "Ru_at_the_top": {"height_A": 1.12, "neighbours_A": {"Ru": [2.4, 2.48, 2.48, 2.55, 2.64, 2.72, 2.77, 3.0]}, "next_atom_beyond_those_A": 3.2, "Voronoi_volume_A3": 15.4, "Bader_charge_e": 0.03}, "top_over_its_two_ends_eV": {"r²SCAN": [1.1, 1.19]}, "top_over_the_lowest_form_eV": {"r²SCAN": 1.52}}, {"hop": 4, "between_forms": ["H", "F"], "atoms_that_move_A": [["Ru", 2.46]], "Ru_at_the_top": {"height_A": 1.18, "neighbours_A": {"Ru": [2.36, 2.48, 2.5, 2.58, 2.68, 2.85, 3.01], "Zn": [3.01]}, "next_atom_beyond_those_A": 3.23, "Voronoi_volume_A3": 17.1, "Bader_charge_e": 0.04}, "top_over_its_two_ends_eV": {"r²SCAN": [0.12, 1.2]}, "top_over_the_lowest_form_eV": {"r²SCAN": 1.53}}, {"hop": 5, "between_forms": ["H", "G"], "atoms_that_move_A": [["Ru", 2.57]], "Ru_at_the_top": {"height_A": 1.2, "neighbours_A": {"Ru": [2.37, 2.44, 2.52, 2.62, 2.7, 2.76, 2.78, 2.91]}, "next_atom_beyond_those_A": 3.26, "Voronoi_volume_A3": 16.3, "Bader_charge_e": 0.01}, "top_over_its_two_ends_eV": {"r²SCAN": [0.22, 1.21]}, "top_over_the_lowest_form_eV": {"r²SCAN": 1.63}}], "lowest_route_along_[1-100]": {"hops_in_a_repeat": 13, "repeat_A": {"[1-100]": 4.68, "[22-4-3]": 0.0}, "highest_hop": 5, "migration_barrier_eV": {"r²SCAN": 1.63, "PBEsol": 1.76, "RPBE": 1.58}}, "lowest_route_along_[22-4-3]": {"hops_in_a_repeat": 18, "repeat_A": {"[1-100]": 0.0, "[22-4-3]": 6.89}, "highest_hop": 3, "migration_barrier_eV": {"r²SCAN": 1.52, "PBEsol": 1.56, "RPBE": 1.41}}}, {"defect": "Zn as an interstitial, or on a site beside an interstitial Ru atom", "searched": {"PET-MAD": {"starts": 132, "forms": 31, "paths": 485}, "r²SCAN": {"forms": 8, "paths": 9, "further_tops_looked_at": 1}}, "forms": [{"form": "A", "Zn": {"height_A": 0.0, "neighbours_A": {"Ru": [2.33, 2.33, 2.45, 2.45, 2.46, 2.46, 2.52, 2.61, 2.72]}, "next_atom_beyond_those_A": 3.08, "Voronoi_volume_A3": 11.9, "from_the_nearest_Ru_site_A": 2.06, "Bader_charge_e": 0.2}, "over_the_lowest_form_eV": {"r²SCAN": 0.0}}, {"form": "B", "Zn": {"height_A": 1.23, "neighbours_A": {"Ru": [2.44, 2.47, 2.52, 2.56, 2.6, 2.61, 2.63, 2.74, 2.9, 2.92, 2.92]}, "next_atom_beyond_those_A": 3.54, "Voronoi_volume_A3": 13.8, "from_the_nearest_Ru_site_A": 0.22, "Bader_charge_e": 0.28}, "Ru_atom_farthest_off_a_site": {"height_A": 0.11, "neighbours_A": {"Ru": [2.29, 2.38, 2.46, 2.49, 2.5, 2.5, 2.61, 2.7], "Zn": [2.52]}, "next_atom_beyond_those_A": 3.02, "Voronoi_volume_A3": 12.1, "from_the_nearest_Ru_site_A": 1.95}, "Zn_to_that_A": 2.52, "host_atoms_well_off_their_sites": 1, "over_the_lowest_form_eV": {"r²SCAN": 0.44}}, {"form": "C", "Zn": {"height_A": 1.26, "neighbours_A": {"Ru": [2.44, 2.45, 2.47, 2.49, 2.6, 2.61, 2.7, 2.72, 2.98, 3.05, 3.06]}, "next_atom_beyond_those_A": 3.39, "Voronoi_volume_A3": 13.9, "from_the_nearest_Ru_site_A": 0.28, "Bader_charge_e": 0.27}, "Ru_atom_farthest_off_a_site": {"height_A": 0.07, "neighbours_A": {"Ru": [2.32, 2.38, 2.43, 2.49, 2.52, 2.53, 2.6, 2.78], "Zn": [2.47]}, "next_atom_beyond_those_A": 3.02, "Voronoi_volume_A3": 12.2, "from_the_nearest_Ru_site_A": 2.02}, "Zn_to_that_A": 2.47, "host_atoms_well_off_their_sites": 1, "over_the_lowest_form_eV": {"r²SCAN": 0.48}}, {"form": "D", "Zn": {"height_A": 0.0, "neighbours_A": {"Ru": [2.56, 2.67, 2.67, 2.73, 2.73, 2.76, 2.77, 2.88, 2.88, 3.01, 3.01, 3.03, 3.04]}, "next_atom_beyond_those_A": 3.58, "Voronoi_volume_A3": 15.6, "from_the_nearest_Ru_site_A": 0.22, "Bader_charge_e": 0.32}, "Ru_atom_farthest_off_a_site": {"height_A": 0.0, "neighbours_A": {"Ru": [2.36, 2.37, 2.43, 2.43, 2.51, 2.51, 2.63, 2.8], "Zn": [2.56]}, "next_atom_beyond_those_A": 3.07, "Voronoi_volume_A3": 12.3, "from_the_nearest_Ru_site_A": 2.1}, "Zn_to_that_A": 2.56, "host_atoms_well_off_their_sites": 1, "over_the_lowest_form_eV": {"r²SCAN": 0.59}}], "lowest_form_over_the_lowest_state_of_Zn_here_eV": {"r²SCAN": 0.77, "PBEsol": 0.73, "RPBE": 0.85}, "main_hops": [{"hop": 1, "between_forms": ["A", "B"], "atoms_that_move_A": [["Ru", 2.25], ["Zn", 2.2]], "Zn_at_the_top": {"height_A": 0.29, "neighbours_A": {"Ru": [2.33, 2.37, 2.5, 2.52, 2.52, 2.62, 2.7, 2.72, 2.83]}, "next_atom_beyond_those_A": 3.12, "Voronoi_volume_A3": 13.6, "Bader_charge_e": 0.25}, "top_over_its_two_ends_eV": {"r²SCAN": [1.78, 1.34]}, "top_over_the_lowest_form_eV": {"r²SCAN": 1.78}}, {"hop": 2, "between_forms": ["A", "C"], "atoms_that_move_A": [["Zn", 2.26], ["Ru", 2.13]], "Zn_at_the_top": {"height_A": 0.22, "neighbours_A": {"Ru": [2.32, 2.36, 2.48, 2.54, 2.55, 2.6, 2.7, 2.74, 2.79]}, "next_atom_beyond_those_A": 2.95, "Voronoi_volume_A3": 13.4, "Bader_charge_e": 0.26}, "top_over_its_two_ends_eV": {"r²SCAN": [1.82, 1.34]}, "top_over_the_lowest_form_eV": {"r²SCAN": 1.82}}, {"hop": 3, "between_forms": ["B", "C"], "atoms_that_move_A": [["Ru", 2.38], ["Ru", 2.28]], "Ru_at_the_top": {"height_A": 0.6, "neighbours_A": {"Ru": [2.33, 2.51, 2.53, 2.64, 2.69, 2.81, 2.9], "Zn": [2.35]}, "next_atom_beyond_those_A": 3.07, "Voronoi_volume_A3": 14.7, "Bader_charge_e": -0.04}, "top_over_its_two_ends_eV": {"r²SCAN": [1.42, 1.38]}, "top_over_the_lowest_form_eV": {"r²SCAN": 1.86}}, {"hop": 4, "between_forms": ["A", "D"], "atoms_that_move_A": [["Zn", 2.6], ["Ru", 2.35]], "Zn_at_the_top": {"height_A": 0.0, "neighbours_A": {"Ru": [2.31, 2.33, 2.33, 2.5, 2.5, 2.6, 2.88, 2.88]}, "next_atom_beyond_those_A": 3.27, "Voronoi_volume_A3": 14.2, "Bader_charge_e": 0.25}, "top_over_its_two_ends_eV": {"r²SCAN": [2.19, 1.59]}, "top_over_the_lowest_form_eV": {"r²SCAN": 2.19}}], "lowest_route_along_[1-100]": {"hops_in_a_repeat": 7, "repeat_A": {"[1-100]": 4.68, "[22-4-3]": 0.0}, "highest_hop": 4, "migration_barrier_eV": {"r²SCAN": 2.19, "PBEsol": 2.26, "RPBE": 1.97}}, "lowest_route_along_[22-4-3]": {"hops_in_a_repeat": 6, "repeat_A": {"[1-100]": 0.0, "[22-4-3]": 6.89}, "highest_hop": 3, "migration_barrier_eV": {"r²SCAN": 1.86, "PBEsol": 1.92, "RPBE": 1.67}}}], "result": {"in the perfect crystal": {"carried_in_r²SCAN_by": "Zn in place of Ru, with one Ru vacancy", "activation_energy_eV": {"r²SCAN": 4.71, "PBEsol": 4.98, "RPBE": 4.4}}, "along [1-100]": {"carried_in_r²SCAN_by": "Zn as an interstitial, or on a site beside an interstitial Ru atom", "activation_energy_eV": {"r²SCAN": 2.96, "PBEsol": 3.0, "RPBE": 2.81}}, "along [22-4-3]": {"carried_in_r²SCAN_by": "Zn as an interstitial, or on a site beside an interstitial Ru atom", "activation_energy_eV": {"r²SCAN": 2.64, "PBEsol": 2.66, "RPBE": 2.51}}, "easiest_top_over_the_lowest_state_in_the_perfect_crystal_eV": {"r²SCAN": 1.9, "PBEsol": 1.9, "RPBE": 1.78}, "easiest_direction_less_the_perfect_crystal_eV": {"r²SCAN": -2.08, "PBEsol": -2.33, "RPBE": -1.89}, "with_the_segregation_energy_counted": {"about": "That difference plus the segregation energy is the change in the activation energy of the flux of Zn, while it's dilute and in equilibrium with the perfect crystal. A strongly bound one soon fills its sites, and then gains less.", "easiest_direction_less_the_perfect_crystal_eV": {"r²SCAN": -2.81, "PBEsol": -3.08, "RPBE": -2.63}, "agreement": "The methods agree on the sign. In r²SCAN, PBEsol and RPBE that flux has a lower activation energy along the boundary. They span 0.45 eV, or 15% of the largest."}, "log10_rates": {"about": "The common logarithm of (kT/h) exp(−E/kT), per second, with that activation energy as E. The prefactor is assumed, and entropies and correlation are left out, so it may be off by a few powers of ten.", "at_100_C": {"easiest direction": {"r²SCAN": -22.8, "PBEsol": -23.0, "RPBE": -21.0, "spread": 2.0}, "perfect crystal": {"r²SCAN": -50.7, "PBEsol": -54.4, "RPBE": -46.5, "spread": 7.9}}, "at_400_C": {"easiest direction": {"r²SCAN": -6.6, "PBEsol": -6.8, "RPBE": -5.6, "spread": 1.2}, "perfect crystal": {"r²SCAN": -22.1, "PBEsol": -24.1, "RPBE": -19.8, "spread": 4.3}}}}, "structures": {"of": "Zn as an interstitial, or on a site beside an interstitial Ru atom, at the boundary, relaxed in r²SCAN", "cell_A": [[4.6836, -6.8859, 0.0], [4.6836, 6.8859, 0.0], [0.0, 0.0, 25.7668]], "boundary_at_z_A": 12.88, "symbols": "Ru Ru Ru Ru Ru Ru Ru Ru Ru Ru Ru Ru Ru Ru Ru Ru Ru Ru Ru Ru Ru Ru Ru Ru Ru Ru Ru Ru Ru Ru Ru Ru Ru Ru Ru Ru Ru Ru Ru Ru Ru Ru Ru Ru Ru Ru Ru Ru Ru Ru Ru Ru Ru Ru Ru Ru Ru Ru Ru Ru Ru Ru Ru Ru Ru Ru Ru Ru Ru Ru Ru Ru Ru Ru Ru Ru Ru Ru Ru Ru Ru Ru Ru Ru Ru Ru Ru Ru Ru Ru Ru Ru Ru Ru Ru Ru Ru Ru Ru Ru Ru Ru Ru Ru Ru Ru Ru Ru Ru Ru Ru Ru Ru Ru Ru Ru Ru Ru Ru Ru Zn", "lowest_form_A": [[2.74, 0.72, 0.0], [4.29, 4.16, 0.0], [0.39, 1.71, 1.16], [1.95, 5.15, 1.16], [4.28, 6.17, 1.78], [2.75, 2.72, 1.78], [2.75, 2.72, 23.99], [4.28, 6.17, 23.99], [1.95, 5.15, 24.6], [0.39, 1.71, 24.6], [7.42, 0.72, 0.0], [8.97, 4.16, 0.0], [5.08, 1.71, 1.16], [6.63, 5.15, 1.16], [8.96, 6.17, 1.78], [7.43, 2.72, 1.78], [7.43, 2.72, 23.99], [8.96, 6.17, 23.99], [6.63, 5.15, 24.6], [5.08, 1.71, 24.6], [1.98, 0.39, 2.61], [0.36, 3.83, 2.61], [4.26, 1.44, 3.54], [2.77, 4.89, 3.54], [0.39, 5.95, 4.32], [1.95, 2.51, 4.32], [2.73, 0.12, 5.16], [4.3, 3.56, 5.17], [1.94, 4.63, 5.98], [0.4, 1.19, 5.98], [2.74, 2.23, 6.85], [4.28, 5.68, 6.83], [0.38, 3.31, 7.67], [1.96, 6.74, 7.65], [2.73, 4.35, 8.5], [4.3, 0.92, 8.52], [0.44, 5.42, 9.27], [1.92, 1.98, 9.3], [2.71, 6.46, 10.22], [4.31, 3.06, 10.23], [1.95, 4.12, 11.05], [0.42, 0.7, 11.09], [2.76, 1.7, 11.7], [4.3, 5.17, 11.71], [1.98, 6.14, 12.88], [0.49, 2.68, 12.88], [4.31, 5.17, 14.06], [2.76, 1.7, 14.06], [0.42, 0.7, 14.68], [1.95, 4.12, 14.71], [2.71, 6.46, 15.55], [4.31, 3.06, 15.54], [0.44, 5.42, 16.5], [1.92, 1.98, 16.46], [4.3, 0.92, 17.25], [2.73, 4.35, 17.27], [1.96, 6.74, 18.11], [0.38, 3.31, 18.1], [2.74, 2.23, 18.92], [4.28, 5.68, 18.93], [1.95, 4.63, 19.78], [0.4, 1.19, 19.78], [4.3, 3.56, 20.6], [2.72, 0.12, 20.6], [1.95, 2.51, 21.45], [0.39, 5.95, 21.45], [4.26, 1.44, 22.22], [2.77, 4.89, 22.22], [1.98, 0.39, 23.16], [0.36, 3.83, 23.16], [6.67, 0.39, 2.6], [5.04, 3.83, 2.61], [8.94, 1.45, 3.54], [7.46, 4.89, 3.54], [5.07, 5.96, 4.31], [6.64, 2.51, 4.32], [7.41, 0.12, 5.16], [8.99, 3.57, 5.17], [6.63, 4.63, 5.98], [5.08, 1.19, 5.98], [7.42, 2.24, 6.83], [8.98, 5.69, 6.83], [5.07, 3.31, 7.66], [6.64, 6.75, 7.66], [7.43, 4.36, 8.46], [8.97, 0.94, 8.52], [5.07, 5.46, 9.26], [6.62, 1.98, 9.28], [7.4, 6.49, 10.21], [9.01, 3.05, 10.25], [6.56, 4.15, 10.82], [5.12, 0.73, 11.06], [7.43, 1.61, 11.68], [9.08, 5.28, 11.68], [6.61, 6.18, 12.88], [5.07, 2.7, 12.88], [9.08, 5.28, 14.09], [7.43, 1.61, 14.08], [5.12, 0.73, 14.71], [6.56, 4.15, 14.95], [7.4, 6.49, 15.56], [9.01, 3.05, 15.52], [5.07, 5.46, 16.51], [6.62, 1.99, 16.48], [8.98, 0.94, 17.25], [7.43, 4.36, 17.31], [6.64, 6.76, 18.11], [5.07, 3.31, 18.11], [7.42, 2.24, 18.93], [8.98, 5.69, 18.93], [6.63, 4.63, 19.79], [5.08, 1.2, 19.78], [8.99, 3.56, 20.6], [7.41, 0.12, 20.61], [6.64, 2.51, 21.45], [5.08, 5.96, 21.45], [8.94, 1.44, 22.22], [7.46, 4.89, 22.22], [6.67, 0.39, 23.16], [5.04, 3.83, 23.16], [7.58, 3.76, 12.88]], "top_of_the_easiest_route_A": [[2.74, 0.72, 0.0], [4.29, 4.16, 0.0], [0.39, 1.71, 1.16], [1.95, 5.15, 1.16], [4.28, 6.17, 1.78], [2.75, 2.72, 1.78], [2.75, 2.72, 23.99], [4.28, 6.17, 23.99], [1.95, 5.15, 24.6], [0.39, 1.71, 24.6], [7.42, 0.72, 0.0], [8.97, 4.16, 0.0], [5.08, 1.71, 1.16], [6.63, 5.15, 1.16], [8.96, 6.17, 1.78], [7.43, 2.72, 1.78], [7.43, 2.72, 23.99], [8.96, 6.17, 23.99], [6.63, 5.15, 24.6], [5.08, 1.71, 24.6], [1.99, 0.38, 2.6], [0.37, 3.82, 2.6], [4.27, 1.43, 3.54], [2.79, 4.87, 3.54], [0.42, 5.93, 4.3], [1.98, 2.49, 4.32], [2.75, 0.09, 5.17], [4.32, 3.53, 5.17], [1.98, 4.61, 5.97], [0.43, 1.16, 5.97], [2.78, 2.19, 6.84], [4.33, 5.64, 6.82], [0.44, 3.26, 7.65], [2.02, 6.71, 7.63], [2.79, 4.3, 8.51], [4.36, 0.86, 8.53], [0.49, 5.39, 9.2], [1.98, 1.93, 9.32], [2.74, 6.42, 10.19], [4.39, 2.99, 10.22], [2.14, 3.97, 11.02], [0.46, 0.63, 11.03], [2.86, 1.58, 11.7], [4.33, 5.11, 11.69], [2.09, 6.25, 12.86], [0.49, 2.6, 12.8], [4.24, 5.23, 14.08], [2.72, 1.69, 14.07], [0.36, 0.73, 14.71], [1.88, 4.17, 14.66], [2.65, 6.51, 15.58], [4.17, 3.18, 15.56], [0.32, 5.5, 16.33], [1.86, 2.02, 16.47], [4.24, 0.97, 17.29], [2.64, 4.4, 17.25], [1.9, 6.77, 18.11], [0.34, 3.37, 18.09], [2.69, 2.28, 18.93], [4.23, 5.72, 18.94], [1.91, 4.67, 19.78], [0.36, 1.23, 19.78], [4.27, 3.59, 20.6], [2.7, 0.14, 20.6], [1.93, 2.53, 21.45], [0.37, 5.98, 21.45], [4.24, 1.47, 22.23], [2.75, 4.91, 22.23], [1.98, 0.4, 23.16], [0.35, 3.84, 23.16], [6.67, 0.38, 2.6], [5.05, 3.82, 2.6], [8.96, 1.43, 3.54], [7.47, 4.87, 3.54], [5.1, 5.93, 4.31], [6.66, 2.49, 4.31], [7.44, 0.09, 5.15], [9.01, 3.54, 5.15], [6.66, 4.61, 5.98], [5.12, 1.16, 5.98], [7.46, 2.2, 6.82], [9.02, 5.65, 6.8], [5.12, 3.26, 7.65], [6.69, 6.7, 7.66], [7.48, 4.31, 8.47], [9.02, 0.89, 8.49], [5.13, 5.41, 9.26], [6.68, 1.95, 9.28], [7.47, 6.42, 10.18], [9.05, 2.94, 10.16], [6.63, 4.06, 10.9], [5.15, 0.64, 11.08], [7.49, 1.66, 11.69], [8.84, 6.23, 13.48], [6.39, 6.27, 12.92], [5.09, 2.73, 12.85], [7.78, 3.98, 13.03], [7.36, 1.72, 14.1], [5.13, 0.92, 14.9], [6.46, 4.12, 14.96], [7.31, 6.53, 15.62], [8.95, 3.09, 15.54], [5.01, 5.53, 16.52], [6.62, 2.08, 16.58], [8.91, 1.01, 17.27], [7.39, 4.42, 17.31], [6.6, 6.8, 18.13], [5.01, 3.37, 18.11], [7.38, 2.28, 18.98], [8.95, 5.74, 18.91], [6.59, 4.67, 19.79], [5.05, 1.23, 19.79], [8.96, 3.6, 20.61], [7.37, 0.15, 20.61], [6.61, 2.53, 21.47], [5.05, 5.98, 21.46], [8.92, 1.47, 22.22], [7.44, 4.91, 22.22], [6.66, 0.39, 23.16], [5.03, 3.84, 23.16], [4.7, -1.84, 11.52]]}, "run_times": ["search for forms and paths on the learned potential PET-MAD, 23 runs (95 to 121 atoms): 2 to 3,648 s each on 8 vCPUs (AMD EPYC, AMD EPYC 9755, Intel Xeon).", "search for forms and paths on the learned potential PET-MAD, 3 runs (119 to 121 atoms): 41 to 2,132 s each on 16 vCPUs (AMD EPYC, AMD EPYC 9755, Intel Xeon).", "force constants on the learned potential PET-MAD, from which DFT's optimiser starts, 22 runs (119 to 121 atoms): 33 to 152 s each on 8 vCPUs (AMD EPYC, AMD EPYC 9755, Intel Xeon).", "r²SCAN relaxations of forms, paths and saddles in the DFT code, 27 runs (119 to 121 atoms): 11 to 135 s each on one H100.", "r²SCAN single point, with a search for lower electronic states, in the DFT code, 22 runs (119 to 121 atoms): 40 to 71 s each on one H100.", "PBEsol stresses of the perfect crystal, for its lattice, in the DFT code (2 atoms): 13 s on 16 vCPUs (AMD EPYC).", "PBEsol single point, with a search for lower electronic states, in the DFT code, 9 runs (119 to 121 atoms): 21 to 33 s each on one H100.", "RPBE stresses of the perfect crystal, for its lattice, in the DFT code (2 atoms): 13 s on 16 vCPUs (AMD EPYC).", "RPBE single point, with a search for lower electronic states, in the DFT code, 9 runs (119 to 121 atoms): 21 to 28 s each on one H100.", "r²SCAN relaxations of forms, paths and saddles in the DFT code, 11 runs (95 to 119 atoms): 195 to 823 s each on 8 vCPUs (AMD EPYC 9755, Intel Xeon).", "r²SCAN single point, with a search for lower electronic states, in the DFT code (120 atoms): 45 s on one H200.", "PBEsol single point, with a search for lower electronic states, in the DFT code (120 atoms): 21 s on one H200.", "RPBE single point, with a search for lower electronic states, in the DFT code (120 atoms): 20 s on one H200.", "r²SCAN single point, with a search for lower electronic states, in the DFT code, 6 runs (95 to 96 atoms): 676 to 1,959 s each on 8 vCPUs (AMD EPYC, AMD EPYC 9755).", "PBEsol single point, with a search for lower electronic states, in the DFT code, 4 runs (95 to 96 atoms): 238 to 548 s each on 8 vCPUs (AMD EPYC, AMD EPYC 9755, Intel Xeon).", "RPBE single point, with a search for lower electronic states, in the DFT code, 4 runs (95 to 96 atoms): 251 to 640 s each on 8 vCPUs (AMD EPYC, AMD EPYC 9755, Intel Xeon)."]}